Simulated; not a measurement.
{"subject": "Segregation of Te to the Σ5 (310)[001] symmetric tilt boundary of Ag (fcc)", "series": ["Guests at the Σ5 (310)[001] symmetric tilt boundary of Ag (fcc), in which the guest changes", "Te at the grain boundaries of Ag (fcc), in which the boundary changes", "Te at the Σ5 (310)[001] symmetric tilt boundary of fcc metals, in which the host changes"], "method": "Plane-wave PAW r²SCAN, at a cutoff of 420 eV, with no spin–orbit coupling, zero-point energy or entropy. The periodic cell has 160 sites and one guest for every 1.07 nm² of the boundary, 10.5 Å from its images. Its size is fixed, and its second boundary, whose atoms are held, is 13.4 Å away. The learned potential PET-MAD proposed forms at the boundary from 22 starts. r²SCAN relaxed 7 of those forms, mostly the likeliest to be lowest. The perfect crystal, in a cell of 108 sites, was searched likewise. The starts had the guest both on sites and in holes, and an atom that it replaces goes to the perfect crystal. A guest beside a vacancy wasn't tried, and a large one may lie lower there. Relaxations ran to 0.015 eV/Å, looser than the program's default, on 4 k-points with a Gaussian smearing of 0.25 eV. Each energy is a single point on 19 k-points, at a smearing of 0.15 eV, with a search for lower electronic states, extrapolated to no smearing. In those the program solves a few k-points and interpolates to the rest, which isn't its default, and the search's trials take a coarser mesh. The other cells' meshes are about as dense. The other methods are such single points on r²SCAN's lowest structures, scaled to their own volume of Ag: PBEsol (330 eV, lengths × 0.9869) and RPBE (330 eV, lengths × 1.0255). Neighbours are an element's atoms up to 1.25 times as far as its nearest. A segregation energy is a form's energy less that of the guest's lowest form in the perfect crystal, so a negative one means that the boundary binds it. Whether the guest would dissolve or precipitate isn't tested.", "known_errors": "In our tests on 14 cases in metals, twice the area moved the lowest segregation energy by 0.04 eV on average (6% of the mean size, and at most 0.20 eV), and the change in the work of separation by 0.05 eV on average (5% of the mean size, and at most 0.39 eV). Harder searches on other potentials found a form over 0.05 eV lower, in the bulk or at the boundary, in none of 40 random cases, and on the faces in 1 of 40.", "lab_check": "This sort missed its lab check, of segregation energies in metals. Differences between guests' enthalpies in one metal were off by 0.43 eV, or 139% of their measured size. The median of three of our higher-energy boundaries stood for a polycrystal. Ours is the lowest site's energy at 0 K, while a measurement is made hot, and averages over many sites.", "clean_boundary": {"method": "r²SCAN", "crystal": "fcc", "sigma": 5, "disorientation_deg": 36.87, "energy_J_m2": 0.552, "excess_volume_A": 0.39, "work_of_separation_J_m2": 1.64, "roomiest_hole_radius_A": 2.33, "roomiest_hole_radius_in_the_bulk_A": 2.05, "repeat_in_coincidence_cells": 1, "found_by": "A search of 2,665 trials on interatomic potentials, ranked by the learned PET-MAD, varied the grains' slide, the boundary's number of atoms and its repeat, at the crystal's composition. r²SCAN relaxed the lowest candidates, and this is the lowest of those that ended soundly, or the simplest that ties with it."}, "in_the_perfect_crystal": [{"form": "in place of Ag", "r²SCAN": {"site_without_the_guest": {"neighbours": "12 Ag at a mean 2.90 Å", "Voronoi_volume_A3": 17.3}, "guest_to_neighbours_A": {"Ag": [2.98, 2.98, 2.98, 2.98, 2.98, 2.98, 2.99, 2.99, 2.99, 2.99, 2.99, 2.99]}, "guest_Voronoi_volume_A3": 18.8, "largest_move_of_the_host_A": 0.08, "guest_Bader_charge_e": -0.19}}], "at_the_boundary": [{"form": "in place of Ag, on the plane (the roomiest site)", "such_places_per_nm2": 3.75, "r²SCAN": {"site_without_the_guest": {"neighbours": "14 Ag at a mean 3.16 Å", "Voronoi_volume_A3": 21.5}, "guest_to_neighbours_A": {"Ag": [3.0, 3.01, 3.01, 3.01, 3.08, 3.08, 3.32, 3.32, 3.38, 3.38, 3.38, 3.38, 3.46, 3.46]}, "guest_Voronoi_volume_A3": 22.8, "largest_move_of_the_host_A": 0.08, "guest_Bader_charge_e": -0.23, "segregation_energy_eV": -0.65}}, {"form": "in place of Ag, 1.3 Å from the plane", "such_places_per_nm2": 7.51, "r²SCAN": {"site_without_the_guest": {"neighbours": "10 Ag at a mean 2.86 Å", "Voronoi_volume_A3": 18.1}, "guest_to_neighbours_A": {"Ag": [2.69, 2.84, 2.89, 2.89, 3.0, 3.04, 3.05, 3.18, 3.18, 3.19]}, "guest_Voronoi_volume_A3": 20.7, "largest_move_of_the_host_A": 0.33, "guest_Bader_charge_e": -0.23, "segregation_energy_eV": -0.56}}, {"form": "in place of Ag, on the plane", "such_places_per_nm2": 3.75, "r²SCAN": {"site_without_the_guest": {"neighbours": "10 Ag at a mean 2.85 Å", "Voronoi_volume_A3": 17.5}, "guest_to_neighbours_A": {"Ag": [2.86, 2.86, 2.9, 2.9, 2.9, 2.91, 3.05, 3.05, 3.11, 3.12]}, "guest_Voronoi_volume_A3": 19.8, "largest_move_of_the_host_A": 0.22, "guest_Bader_charge_e": -0.25, "segregation_energy_eV": -0.44}}, {"form": "in place of Ag, 1.8 Å from the plane", "such_places_per_nm2": 7.51, "r²SCAN": {"site_without_the_guest": {"neighbours": "11 Ag at a mean 2.92 Å", "Voronoi_volume_A3": 18.6}, "guest_to_neighbours_A": {"Ag": [2.84, 2.85, 2.99, 3.0, 3.02, 3.02, 3.04, 3.06, 3.08, 3.09, 3.49, 3.53]}, "guest_Voronoi_volume_A3": 20.8, "largest_move_of_the_host_A": 0.32, "guest_Bader_charge_e": -0.19, "segregation_energy_eV": -0.29}}, {"form": "in place of Ag, 2.4 Å from the plane", "such_places_per_nm2": 7.51, "r²SCAN": {"site_without_the_guest": {"neighbours": "12 Ag at a mean 2.95 Å", "Voronoi_volume_A3": 17.9}, "guest_to_neighbours_A": {"Ag": [2.79, 2.83, 2.96, 2.97, 3.04, 3.05, 3.05, 3.06, 3.11, 3.12, 3.45, 3.48]}, "guest_Voronoi_volume_A3": 20.4, "largest_move_of_the_host_A": 0.35, "guest_Bader_charge_e": -0.21, "segregation_energy_eV": -0.27}}, {"form": "in place of Ag, 3.1 Å from the plane", "such_places_per_nm2": 7.51, "r²SCAN": {"site_without_the_guest": {"neighbours": "12 Ag at a mean 2.93 Å", "Voronoi_volume_A3": 17.6}, "guest_to_neighbours_A": {"Ag": [2.88, 2.88, 2.92, 2.93, 2.96, 3.04, 3.04, 3.05, 3.06, 3.07, 3.09, 3.54]}, "guest_Voronoi_volume_A3": 19.7, "largest_move_of_the_host_A": 0.38, "guest_Bader_charge_e": -0.2, "segregation_energy_eV": -0.14}}, {"form": "in place of Ag, 3.8 Å from the plane (the tightest site)", "such_places_per_nm2": 7.51, "r²SCAN": {"site_without_the_guest": {"neighbours": "12 Ag at a mean 2.90 Å", "Voronoi_volume_A3": 17.3}, "guest_to_neighbours_A": {"Ag": [2.88, 2.94, 2.95, 2.99, 3.0, 3.0, 3.0, 3.0, 3.02, 3.04, 3.04, 3.05]}, "guest_Voronoi_volume_A3": 18.9, "largest_move_of_the_host_A": 0.14, "guest_Bader_charge_e": -0.17, "segregation_energy_eV": 0.1}}], "lowest_form": {"segregation_energy_eV": {"r²SCAN": -0.65, "PBEsol": -0.69, "RPBE": -0.47}, "agreement": "The methods agree on the sign. In r²SCAN, PBEsol and RPBE the boundary binds the guest. They span 0.22 eV, or 32% of the largest."}, "cohesion": {"method": "The cell is parted at the weakest cut that was found for the clean boundary (others may be as weak) by 13 Å of vacuum, with a dipole correction, and relaxed. The change in the work of separation is the guest's energy on the faces less that in its lowest form at the boundary (Rice and Wang's measure), so a positive one strengthens it and a negative one embrittles it. This is ideal brittle parting, with no plasticity, and it matters only as far as the guest gathers there. r²SCAN relaxed 5 of the potential's forms on the faces.", "lab_check": "This sort passed its lab check, of the sign of a guest's effect on cohesion in metals. Most of those measurements are loose, and the size of the change is unchecked.", "with_the_guest_in_its_lowest_form_on_or_just_under_either_face": {"form": "added, 0.9 Å beyond the outermost plane of a face", "r²SCAN": {"guest_to_neighbours_A": {"Ag": [2.91, 2.91, 2.95, 2.96, 2.96, 3.0]}, "largest_move_of_the_host_A": 0.14, "guest_Bader_charge_e": -0.36, "change_in_work_function_eV": 0.2, "segregation_energy_eV": -1.84}, "change_in_work_of_separation_eV_per_guest": {"r²SCAN": -1.19, "PBEsol": -1.05, "RPBE": -0.88}, "at_this_coverage": {"r²SCAN": {"J_m2": -0.18, "percent_of_the_clean_work": -10.9}}, "agreement": "The methods agree on the sign. In r²SCAN, PBEsol and RPBE it lowers the work of separation of the boundary. They span 0.31 eV, or 26% of the largest."}, "with_the_guest_left_where_that_cut_finds_it": {"form": "0.9 Å beyond the outermost plane of a face, with one Ag site left empty on the other face", "r²SCAN": {"site_without_the_guest": {"neighbours": "8 Ag at a mean 2.87 Å"}, "guest_to_neighbours_A": {"Ag": [2.91, 2.91, 2.95, 2.95, 2.96, 3.0]}, "largest_move_of_the_host_A": 0.14, "guest_Bader_charge_e": -0.36, "change_in_work_function_eV": 0.2, "segregation_energy_eV": -1.4}, "change_in_work_of_separation_eV_per_guest": {"r²SCAN": -0.76, "PBEsol": -0.57, "RPBE": -0.57}, "at_this_coverage": {"r²SCAN": {"J_m2": -0.11, "percent_of_the_clean_work": -7.0}}, "agreement": "The methods agree on the sign. In r²SCAN, PBEsol and RPBE it lowers the work of this parting, which isn't the easiest. They span 0.19 eV, or 25% of the largest."}}, "structure": {"about": "The lowest form at the boundary, relaxed in r²SCAN, in Å, from the guest outwards. The boundary is normal to z.", "cell": [[8.21, 6.491, 0.0], [-8.21, 6.491, 0.0], [0.0, 0.0, 26.749]], "atoms": "Te 0.00 0.00 0.00; Ag -2.11 1.66 1.35; Ag 2.11 1.66 -1.35; Ag -2.12 1.66 -1.35; Ag 2.12 1.66 1.35; Ag 2.05 -2.30 0.00; Ag -2.05 -2.30 0.00; Ag 0.00 1.00 3.17; Ag 0.00 1.00 -3.17; Ag -2.09 -0.94 2.48; Ag 2.09 -0.94 -2.48; Ag 2.09 -0.95 2.48; Ag -2.10 -0.94 -2.48; Ag 0.00 -2.91 -1.86; Ag 0.00 -2.92 1.86; Ag 0.00 3.64 1.83; Ag 0.00 3.64 -1.84; Ag 4.16 -0.17 0.00; Ag -4.16 -0.17 -0.01; Ag -2.03 4.22 0.00; Ag 2.03 4.23 0.00; Ag 0.00 -1.58 4.43; Ag 0.00 -1.58 -4.43; Ag -2.06 2.98 3.81; Ag 2.06 2.98 -3.81; Ag 2.06 2.99 3.81; Ag -2.06 2.99 -3.81; Ag -4.12 0.98 3.15; Ag 4.12 0.98 -3.15; Ag 4.12 0.98 3.15; Ag -4.12 0.98 -3.15; Ag 4.10 -2.87 1.80; Ag -4.10 -2.87 1.80; Ag 4.10 -2.87 -1.80; Ag -4.10 -2.87 -1.80; Ag -2.05 -4.86 -1.33; Ag 2.06 -4.86 1.33; Ag 2.05 -4.87 -1.33; Ag -2.06 0.36 5.07; Ag 2.06 0.36 5.07; Ag -2.06 0.36 -5.07; Ag 2.06 0.36 -5.07; Ag -2.06 -3.51 3.80; Ag 2.05 -3.52 -3.81; Ag 2.05 -3.52 3.80; Ag -2.06 -3.52 -3.81; Ag 0.00 2.32 5.74; Ag 0.00 2.32 -5.74; Ag 4.11 -1.59 -4.44; Ag -4.11 -1.59 4.44; Ag 4.12 -1.59 4.44; Ag -4.12 -1.59 -4.44; Ag 0.00 6.35 0.01; Ag 0.00 -5.53 3.13; Ag 0.00 -5.53 -3.14; Ag 6.15 1.62 1.33; Ag 0.00 4.90 4.43; Ag 0.00 4.90 -4.43; Ag 6.15 -0.93 2.44; Ag 6.15 -0.93 -2.44; Ag -6.15 -0.93 -2.44; Ag -6.15 -0.93 2.44; Ag 0.00 -0.29 7.02; Ag 0.00 -0.28 -7.02; Ag -2.05 -2.23 -6.39; Ag -2.05 -2.23 6.39; Ag 2.05 -2.23 6.39; Ag 2.05 -2.23 -6.39; Ag 0.00 -4.18 5.73; Ag 0.00 -4.18 -5.74; Ag 4.11 2.31 -5.74; Ag -4.11 2.31 5.74; Ag 4.11 2.31 5.74; Ag -4.11 2.31 -5.74; Ag -2.05 4.26 6.39; Ag 2.05 4.26 -6.39; Ag -2.06 4.26 -6.39; Ag 2.06 4.26 6.39; Ag 6.16 0.36 -5.07; Ag -6.17 0.36 5.06; Ag 6.16 0.36 5.07; Ag -6.16 0.36 -5.07; Ag -2.05 1.66 7.66; Ag 2.05 1.66 7.67; Ag 2.06 1.66 -7.67; Ag -2.05 1.67 -7.67; Ag 4.11 -0.29 7.02; Ag -4.11 -0.29 -7.02; Ag 4.11 -0.29 -7.02; Ag -4.11 -0.29 7.02; Ag 0.00 -2.87 -8.34; Ag 0.00 -2.87 8.34; Ag 0.00 3.61 8.34; Ag 0.00 3.61 -8.34; Ag -2.05 -0.93 -8.97; Ag 2.06 -0.93 8.97; Ag 2.05 -0.93 -8.97; Ag -2.05 -0.93 8.97; Ag -2.05 -4.83 7.67; Ag 2.05 -4.83 -7.67; Ag 2.05 -4.83 7.67; Ag -2.05 -4.83 -7.67; Ag 0.00 6.20 -7.02; Ag 0.00 6.20 7.02; Ag 0.00 0.99 9.60; Ag 0.00 0.99 -9.60; Ag 4.11 -2.88 8.34; Ag -4.10 -2.88 -8.34; Ag -4.11 -2.88 8.34; Ag 4.11 -2.88 -8.34; Ag -4.10 0.99 9.60; Ag -4.10 0.99 -9.60; Ag 4.11 1.00 9.60; Ag 4.11 0.99 -9.60; Ag 2.05 3.00 -10.26; Ag -2.05 3.00 10.26; Ag 2.05 3.00 10.26; Ag -2.05 3.00 -10.27; Ag -6.16 -0.93 -8.97; Ag 6.16 -0.93 -8.97; Ag -6.16 -0.93 8.97; Ag 6.16 -0.93 8.97; Ag 2.05 -3.49 -10.26; Ag -2.05 -3.49 -10.26; Ag -2.05 -3.49 10.26; Ag 2.05 -3.49 10.26; Ag 0.00 -5.50 -9.60; Ag 0.00 -5.50 9.60; Ag 0.00 -1.59 10.95; Ag 0.00 -1.59 -10.95; Ag -2.05 0.36 -11.57; Ag 2.05 0.36 -11.57; Ag -2.05 0.36 11.57; Ag 2.05 0.36 11.57; Ag -4.10 -1.59 -10.95; Ag -4.10 -1.59 10.96; Ag 4.11 -1.59 10.95; Ag 4.11 -1.59 -10.96; Ag 0.00 4.90 -10.95; Ag 0.00 4.90 10.95; Ag 0.00 2.35 -12.05; Ag 0.00 2.35 12.05; Ag 0.00 -4.14 -12.05; Ag 0.00 -4.14 12.05; Ag -4.10 2.35 -12.05; Ag -4.10 2.35 12.05; Ag 4.11 2.35 -12.05; Ag 4.11 2.35 12.05; Ag -6.16 0.36 -11.57; Ag 6.16 0.36 -11.57; Ag -6.16 0.36 11.57; Ag 6.16 0.36 11.57; Ag 0.00 -0.24 -13.37; Ag -2.05 -2.36 -13.37; Ag 2.05 -2.36 -13.37; Ag -4.10 -0.24 -13.37; Ag 4.11 -0.24 -13.37; Ag -2.05 4.13 -13.37; Ag 2.05 4.13 -13.37; Ag 0.00 6.25 -13.37"}, "run_times": ["relaxations with the learned potential PET-MAD, which propose the guest's sites, 3 runs (108 to 160 atoms): 166 to 241 s each on 16 vCPUs (AMD EPYC).", "r²SCAN relaxation, 4 runs (108 to 109 atoms): 103 to 374 s each on 8 vCPUs (AMD EPYC).", "r²SCAN single point, with a search for lower electronic states, in the DFT code, 7 runs (108 to 161 atoms): 31 to 59 s each on one H200.", "PBEsol stresses of the perfect crystal, for its lattice, in the DFT code (1 atoms): 7 s on 16 vCPUs (AMD EPYC).", "PBEsol single point, with a search for lower electronic states, in the DFT code, 4 runs (108 to 160 atoms): 17 to 33 s each on one H200.", "RPBE stresses of the perfect crystal, for its lattice, in the DFT code (1 atoms): 5 s on 16 vCPUs (AMD EPYC).", "RPBE single point, with a search for lower electronic states, in the DFT code (108 atoms): 16 s on one H100.", "RPBE single point, with a search for lower electronic states, in the DFT code, 5 runs (108 to 161 atoms): 14 to 36 s each on one H200.", "r²SCAN relaxation, 9 runs (160 atoms): 107 to 168 s each on 16 vCPUs (AMD EPYC).", "r²SCAN single point, with a search for lower electronic states, in the DFT code, 7 runs (160 atoms): 932 to 1,039 s each on 16 vCPUs (AMD EPYC).", "PBEsol single point, with a search for lower electronic states, in the DFT code, 2 runs (160 to 161 atoms): 28 to 33 s each on one H100.", "r²SCAN relaxation, 3 runs (160 atoms): 14 to 15 s each on one H100.", "r²SCAN relaxation, 4 runs (160 to 161 atoms): 13 to 15 s each on one H200.", "PBEsol single point, with a search for lower electronic states, in the DFT code (160 atoms): 446 s on 16 vCPUs (AMD EPYC).", "RPBE single point, with a search for lower electronic states, in the DFT code (160 atoms): 546 s on 16 vCPUs (AMD EPYC)."]}